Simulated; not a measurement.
{"formula": "CaPdCl6", "space_group": "P-31c", "property": "effective masses", "method": {"name": "r²SCAN+rVV10 without spin–orbit coupling or phonons, as the bare bands' conductivity masses, averaged over each edge's carriers at 300 K", "program": "The DFT code and BoltzTraP2 26.3.1"}, "notes": ["A carrier's mass is the harmonic mean over directions.", "The distance to the next band is the least at one k-point, among the states within 0.1 eV of the edge.", "Coordinates of k are in the reciprocal axes of the conventional cell.", "The remaining notes are on the crystal's structure and ground state.", "In our tests on compounds of Rh, Ir, Pd, Pt or Au with oxygen or a halogen, the gap in r²SCAN+rVV10 was typically 30 to 50% narrower than HSE06's, which may itself be too wide."], "caution": "Some of these results are doubtful; see the notes after them.", "structure": {"cell": {"a": 6.491, "c": 11.368}, "sites": [["Ca", "2a", 0, 0, 0.25], ["Pd", "2c", "1/3", "2/3", 0.25], ["Cl", "12i", 0.041, 0.3784, 0.1284]], "relaxed_in": "r²SCAN+rVV10", "starting_structure": "a guess, made by putting other elements into another crystal's structure, and relaxing or resizing it with learned potentials"}, "values": {"electron_mass_mₑ": 7.4, "electron_masses_by_direction_mₑ": {"in the ab plane": 12, "along c": 4.3}, "electron_density_of_states_mass_mₑ": 14, "effective_density_of_conduction_states_at_300_K_per_cm3": 1.3e+21, "conduction_bottom_at": "near k = (0.45, −0.23, 0.33)", "distance_to_the_next_conduction_band_eV": 0.0, "hole_mass_mₑ": 9.5, "hole_masses_by_direction_mₑ": {"in the ab plane": 10, "along c": 8.0}, "hole_density_of_states_mass_mₑ": 14, "effective_density_of_valence_states_at_300_K_per_cm3": 1.4e+21, "valence_top_at": "M", "distance_to_the_next_valence_band_eV": 0.0}, "ground_state": {"method": "r²SCAN+rVV10", "program": "dft", "energy_above_hull_meV_per_atom": 0, "magnetic_order": "none"}, "notes_on_the_results": {"notes": ["The conduction band comes within 0.02 eV of its bottom at a point near k = (0.45, −0.22, 0.33) too.", "HSE06 puts the valence top at Γ, so the holes' masses may differ from these.", "A check of the slopes at some points suggests that the interpolation makes the holes about 8% too heavy.", "The remaining notes are on the crystal's structure and ground state.", "The crystal's relaxation began in space group C2/c with 16 atoms in the primitive cell, and ended within 0.03 Å of the higher symmetry of space group P-31c."], "on_the_method": {"known_error": "We have no test on bands as narrow as its electrons' and holes', whose masses depend strongly on the functional, and whose real carriers often hop as small polarons."}}, "run_times": {"this_property": ["r²SCAN+rVV10 single point with band energies, 5 runs (16 atoms, 24 k-points): from 13 s (bands at 44 k-points) to 49 s (bands at 320 k-points) on 16 vCPUs (Intel Xeon), summing to 2.3 min.", "r²SCAN+rVV10 single point with band energies (16 atoms, 24 k-points, bands at 1 k-point): 7 s on 4 vCPUs (AMD EPYC).", "BoltzTraP2, band interpolation and Boltzmann transport (16 atoms, 16 bands, 556 irreducible k-points): 5 s on 4 vCPUs (AMD EPYC).", "Together these used 37 vCPU-minutes."]}}